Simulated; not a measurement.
{"reaction": "MoF6 + Si(NH2)(OSiH3)3 → Mo(NHSi(OSiH3)3)F5 + HF", "site": "Si(NH2)(OSiH3)3 stands for an amino group on oxide. The surface is silicon oxynitride.", "what": "Exchange. It breaks Mo–F and H–N, and makes Mo–N and H–F.", "about": "In area-selective deposition, unwanted growth often starts at a few sites or flaws of the surface that should stay bare. This is one first reaction at such a site, of a precursor, a fragment of one, an inhibitor, a co-reactant or a by-product. The second reactant is a small molecule that stands for one site of a surface, and its other groups only cap the bonds that would go on into the solid. It's free in the gas, so it lacks the solid's stiffness, crowding and neighbouring sites, and a cap that bends round and binds can set a value or a trend. Each molecule is taken as a monomer, though some dimerise, as many of Al's do. The entropies and rates are those of two free molecules, so they don't give a chance of sticking to a surface. The reaction was listed by rule, so the same pair may react faster in another way, and its molecules may never have been made. A complex may be held by a cap, and needn't be the lowest. Formulas show which atoms were joined at the start, and no multiple bonds.", "method": {"program": "PySCF 2.15.1, in Gaussian basis sets with density fitting. Elements beyond Kr have scalar-relativistic core potentials, and lighter ones no relativity.", "search": "The learned potential OrbMol-v2 searched each molecule's shapes, conformers and spins. It sought the path from random guesses with the bonds half made, and by drawing the free molecules together, and followed each saddle down on both sides. Isomers of one complex are taken to interconvert freely.", "structures": "The lowest few forms of each molecule and the lowest path's saddles were relaxed in ωB97X-D3(BJ), in def2-TZVP with def2-SVP on C and H. So were that path's intermediates, and the reactants' complex and the deepest one where the potential binds them by over 34 kJ/mol, in one whole spin. That functional also gave the harmonic vibrations (by finite differences), the dipoles, the Mayer bond orders and the Hirshfeld charges, whose free atoms are spherical, spin-restricted Hartree–Fock ones.", "energies": "Single points on those structures in def2-TZVPD, with no counterpoise correction. ωB97M-V is the main method, and each molecule has the spin that is lowest in it. Open shells are unrestricted, and so is a singlet saddle, pair's complex or molecule with a partly filled d shell, where ωB97X-D3(BJ) finds that lower. Those states were tested for stability only in that functional, from which the others start. The d⁰ molecules of Cr, Ru and Os were tested too, unless a doubt says otherwise, but are taken as open shells only where all four functionals prefer that by 8 kJ/mol or more, since exact exchange favours it. Other singlet molecules are restricted and untested. r²SCAN has no exact exchange, and usually puts barriers too low. Spin–orbit coupling is left out, but for the levels of free O, OH and halogen atoms, which are from separate first-order PBE0 runs in our DFT code.", "thermal_terms": "Ideal gases at 1 bar, of rigid rotors with unscaled harmonic vibrations, each in one conformer. The entropy of modes under about 100 cm⁻¹ is damped by Grimme's formula. All the methods share these terms.", "rates": "Transition-state theory from the free reactants over each saddle, with Eckart's tunnelling. That is in series with their meeting, as hard spheres 5 Å across, and with the products' parting, by detailed balance with such a meeting (or for a single product, with its falling apart at kT/h). They're forward rates, in the limit of high pressure, with any complex in a steady state. An error of 10 kJ/mol changes one eightfold at 300 °C. The shared entropies' error can be tenfold too, and isn't in the spread."}, "known_errors": ["Against measurements on small molecules, ωB97M-V missed three of our five marks. Its reaction enthalpies are off by 7 kJ/mol on average (8%) in 27 cases with no transition metal, which passed, and by 20 (24%) in 14 with one, which missed. Its 16 rates of abstraction are off threefold on average, which passed. Its 12 other rates are off twentyfold, and their changes between like cases by 106%, which missed. The worst are its only two of transition metals: Ti(NMe2)4 with NH3 is ten million times too slow, for no known reason, and Fe(CO)4 with H2, which changes spin, 20,000 times too fast. Its 20 activation energies are off by 7 kJ/mol (42%), which missed. In that order CCSD(T), which lacks that Ti case, is off by 6%, 16%, elevenfold, eightfold and 21%. Four more cases have no calculated rate. Nearly all the rates are of silanes and germanes, and none is of Mo, W, Ru, Rh or Ir, nor of an exchange between centres, a silylation, an addition to an oxo or a transfer of O.", "In 47 random cases with a rate, most of them small, a separate search from other random starts gave one over ten times higher in 1 (2%), by 300,000 times, and over ten times lower in 2.", "DFT refines only the potential's lowest saddle for a stage, unless that fails. ", "No site's model was checked against a measurement on a surface. So a small difference between two sites may be chance."], "molecules": {"MoF6": {"spin": "singlet", "reacting_bonds": ["Mo–F 1.82 Å, order 0.97"], "charges_e": ["Mo +1.15"], "dipole_D": 0.0, "symmetry_number": 24}, "Si(NH2)(OSiH3)3": {"spin": "singlet", "reacting_bonds": ["H–N 1.01 Å, order 0.93"], "dipole_D": 1.16, "symmetry_number": 1}, "Mo(NHSi(OSiH3)3)F5": {"spin": "singlet", "reacting_bonds": ["Mo–N 1.89 Å, order 1.31"], "charges_e": ["Mo +1.08"], "dipole_D": 3.92, "symmetry_number": 1}, "HF": {"spin": "singlet", "reacting_bonds": ["H–F 0.93 Å, order 0.97"], "dipole_D": 1.9, "symmetry_number": 1}}, "reaction_enthalpy_at_298_K_kJ_mol": {"ωB97M-V": 19.9, "PW6B95-D3(BJ)": 7.8, "PBE0-D3(BJ)": 15.0, "r²SCAN-D4": 31.2, "range": "23.4 kJ/mol, 127% of their mean size", "signs": "agree"}, "of_which_zero_point_kJ_mol": -4.7, "reaction_entropy_at_298_K_J_mol_K": -34.9, "ωB97M-V_reaction_free_energy_at_1_bar_kJ_mol": {"100 °C": 33.5, "200 °C": 37.7, "300 °C": 41.8, "400 °C": 45.9}, "paths": [{"whole_spin": "singlet", "tries": 200, "path": "The lowest found. A lower one may exist.", "stages": [{"saddle_between": "the reactants' complex and the products' complex, by descents on the potential, whose saddle is like this one", "imaginary_mode_cm-1": "272i", "enthalpy_over_the_free_reactants_at_298_K_kJ_mol": {"ωB97M-V": 61.6, "PW6B95-D3(BJ)": 56.9, "PBE0-D3(BJ)": 61.2, "r²SCAN-D4": 59.2, "range": "4.7 kJ/mol, 8% of their mean size", "signs": "agree"}, "of_which_zero_point_kJ_mol": 2.7, "entropy_at_298_K_J_mol_K": -207.6, "parting": ["Mo–F 2.35 Å, order 0.43", "H–N 1.44 Å, order 0.22"], "forming": ["Mo–N 2.05 Å, order 0.91", "H–F 1.04 Å, order 0.68"], "charge_on_the_first_reactants_atoms_e": -0.03, "structure_Å": "Mo 0.00 0.00 0.00; F -1.77 0.27 -0.38; F 0.80 -1.58 0.45; F -0.23 -0.92 -1.59; F 0.04 1.83 0.01; F -0.62 -0.10 1.71; F 1.77 0.63 1.41; N 1.80 0.39 -0.91; H 2.18 -0.49 -1.25; H 2.17 0.65 0.46; Si 1.90 1.65 -2.12; O 0.48 1.80 -2.87; Si -0.37 1.12 -4.12; H -0.47 2.11 -5.22; H 0.34 -0.09 -4.60; H -1.72 0.77 -3.62; O 2.31 3.04 -1.44; Si 1.67 4.39 -0.73; H 1.70 4.22 0.74; H 2.51 5.54 -1.13; H 0.27 4.59 -1.20; O 3.05 1.14 -3.13; Si 3.68 1.53 -4.60; H 4.64 2.65 -4.45; H 2.57 1.95 -5.50; H 4.36 0.34 -5.14"}], "lowest_complexes_found": [{"what": "the reactants' complex", "enthalpy_over_the_free_reactants_at_298_K_kJ_mol": {"ωB97M-V": -47.2, "PW6B95-D3(BJ)": -54.2, "PBE0-D3(BJ)": -41.3, "r²SCAN-D4": -45.0, "range": "12.9 kJ/mol, 27% of their mean size", "signs": "agree"}, "entropy_at_298_K_J_mol_K": -200.1, "parting": ["Mo–F 1.86 Å, order 0.96", "H–N 1.02 Å, order 0.91"], "forming": ["Mo–N 2.25 Å, order 0.62", "H–F 2.28 Å, order 0.00"], "charge_on_the_first_reactants_atoms_e": -0.16}]}], "rates": {"°C": [100, 200, 300, 400], "log10_rate_constant_cm3_per_molecule_and_s": {"ωB97M-V": [-25.9, -24.0, -22.7, -21.8], "PW6B95-D3(BJ)": [-25.3, -23.5, -22.3, -21.4], "PBE0-D3(BJ)": [-25.9, -23.9, -22.7, -21.8], "r²SCAN-D4": [-25.6, -23.7, -22.5, -21.6], "range": [0.6, 0.5, 0.4, 0.4]}, "ωB97M-V_log10_chance_per_collision": [-16.3, -14.4, -13.1, -12.3], "ωB97M-V_limited_at_300_°C_by": "a saddle", "ωB97M-V_tunnelling_factor_at_the_highest_saddle": [1.0, 1.0, 1.0, 1.0]}, "run_times": ["search over shapes, conformers and spins, with the learned potential OrbMol-v2, 4 runs (2 to 24 atoms): 12 to 262 s each on 4 vCPUs (AMD EPYC, Intel Xeon).", "ωB97X-D3(BJ) relaxations and vibrations, and single points in four functionals, in PySCF (7 atoms): 222 s on 8 vCPUs (Intel Xeon).", "ωB97X-D3(BJ) relaxations and vibrations, and single points in four functionals, in PySCF (19 atoms): 1,183 s on 16 vCPUs (AMD EPYC).", "ωB97X-D3(BJ) relaxations and vibrations, and single points in four functionals, in PySCF (24 atoms): 5,645 s on 32 vCPUs (AMD EPYC).", "ωB97X-D3(BJ) relaxations and vibrations, and single points in four functionals, in PySCF (2 atoms): 10 s on 4 vCPUs (AMD EPYC).", "search for a reaction's path, with the learned potential OrbMol-v2, 2 runs (26 atoms): 865 to 1,078 s each on 16 vCPUs (AMD EPYC).", "ωB97X-D3(BJ) saddle search and vibrations, and single points in four functionals, in PySCF (26 atoms): 5,466 s on 32 vCPUs (AMD EPYC).", "ωB97X-D3(BJ) relaxation of a complex, its vibrations, and single points in four functionals, in PySCF (26 atoms): 5,029 s on 32 vCPUs (AMD EPYC)."]}